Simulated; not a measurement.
{"formula": "RaV12S16", "space_group": "Cm", "property": "magnetic ground state among collinear orders", "method": {"name": "r²SCAN", "program": "dft", "known_error": "On insulators without a U in our tests, it told rightly whether a magnet has a net moment or is an antiferromagnet in 124 of 135, missed measured ordered moments by 0.4 μB on average, and gave an order to 9 of 22 that really have none."}, "notes": ["The moments are spins alone, and a site's is that within a sphere whose radius is about 0.4 of its atom's shortest bond.", "A label such as V1 counts that element's sites, in the structure's order.", "The values with spin–orbit coupling rest on a further run, with no atom moved and the spins started along c. All the others leave it out.", "Nearly all the compounds of Ra from which the hull is built are copies of like elements' compounds, so a missing competing phase is likelier than usual."], "caution": "Some of these results are doubtful; see the notes after them.", "structure": {"cell": {"a": 18.804, "b": 6.922, "c": 9.377, "beta": 120.22}, "sites": [["Ra", "2a", -0.0019, 0, -0.0005], ["V", "2a", 0.0671, 0, 0.4867], ["V", "2a", 0.1787, 0, 0.8725], ["V", "2a", 0.2608, 0, 0.6463], ["V", "2a", 0.5659, 0, 0.4846], ["V", "2a", 0.6743, 0, 0.8699], ["V", "2a", 0.7565, 0, 0.6372], ["V", "4b", 0.2433, 0.2546, 0.3566], ["V", "4b", 0.3203, 0.2468, 0.1307], ["V", "4b", 0.4376, 0.2495, 0.51], ["S", "2a", 0.0246, 0, 0.6874], ["S", "2a", 0.1575, 0, 0.3606], ["S", "2a", 0.3215, 0, 0.9534], ["S", "2a", 0.3337, 0, 0.3356], ["S", "2a", 0.5232, 0, 0.6879], ["S", "2a", 0.6532, 0, 0.3517], ["S", "2a", 0.8171, 0, 0.951], ["S", "2a", 0.8343, 0, 0.3337], ["S", "4b", 0.168, 0.2503, 0.6674], ["S", "4b", 0.1751, 0.2494, 0.0468], ["S", "4b", 0.3485, 0.2517, 0.6468], ["S", "4b", 0.4774, 0.2502, 0.3031]], "relaxed_in": "r²SCAN", "starting_structure": "a guess, made by putting other elements into another crystal's structure, with its cell estimated from like compounds, by learned potentials and a fit to DFT's volumes"}, "values": {"magnetic_order": "antiferromagnetic", "kind_of_order_is_decided_in_this_method": true, "net_moment_μB_per_formula_unit": 0.0, "site_moments_μB": {"V1": [1.82, -1.82], "V2": [1.8, -1.8], "V3": [1.83, -1.83], "V4": [1.81, -1.81], "V5": [1.79, -1.79], "V6": [1.82, -1.82], "V7": [1.81, -1.81], "V8": [1.82, -1.82], "V9": [1.79, -1.79], "S3": [0.04, -0.04], "S7": [0.04, -0.04], "S11": [0.04, -0.04]}, "with_spin_orbit": {"sizes_of_spin_moments_μB": {"V": 1.81}}, "without_it_on_the_same_k_points": {"sizes_of_spin_moments_μB": {"V": 1.81}}, "list_of_orders": [{"order": "the ground state's order (spins opposed in half of the V6–V7 pairs at 3.04 Å, half of the V2–V8 pairs at 3.06 Å, all of the V8–V9 pairs at 3.10 Å, all of the V7–V8 pairs at 3.11 Å, all of the V7–V9 pairs at 4.68 Å, all of the V2–V6 pairs at 4.72 Å and all of the V7–V9 pairs at 4.72 Å)", "energy_meV_per_magnetic_atom": -261}, {"order": "spins opposed in half of the V6–V7 pairs at 3.04 Å, half of the V2–V8 pairs at 3.06 Å, all of the V8–V9 pairs at 3.10 Å, none of the V7–V8 pairs at 3.11 Å, none of the V7–V9 pairs at 4.68 Å, none of the V2–V6 pairs at 4.72 Å and none of the V7–V9 pairs at 4.72 Å", "energy_meV_per_magnetic_atom": -249}, {"order": "spins opposed in half of the V6–V7 pairs at 3.04 Å, half of the V2–V8 pairs at 3.06 Å, none of the V8–V9 pairs at 3.10 Å, all of the V7–V8 pairs at 3.11 Å, none of the V7–V9 pairs at 4.68 Å, none of the V2–V6 pairs at 4.72 Å and none of the V7–V9 pairs at 4.72 Å", "energy_meV_per_magnetic_atom": -248}, {"order": "spins opposed in all of the V6–V7 pairs at 3.04 Å, none of the V2–V8 pairs at 3.06 Å, all of the V8–V9 pairs at 3.10 Å, all of the V7–V8 pairs at 3.11 Å, none of the V7–V9 pairs at 4.68 Å, none of the V2–V6 pairs at 4.72 Å and none of the V7–V9 pairs at 4.72 Å", "energy_meV_per_magnetic_atom": -211}, {"order": "parallel spins", "energy_meV_per_magnetic_atom": 0}]}, "ground_state": {"method": "r²SCAN", "program": "dft", "energy_above_hull_meV_per_atom": 0}, "notes_on_the_results": {"notes": ["By their coarse meshes of k-points, the list's energies can be several meV off.", "Spins are opposed in half of the V6–V7 pairs at 3.04 Å and in half of the V2–V8 pairs at 3.06 Å.", "This is the lowest state found from 66 collinear starts. The list's distances and energies, per V, are from rougher runs with fewer k-points, on one structure close to the final one. With the two compared states relaxed and with the full k-points, this state lies 63 meV per V below the state that parallel spins led to. Some spins of a parallel start turned over by themselves, so there is no relaxed parallel state to compare with. The list leaves out further states, from −212 up. In the list, the states at −211 and 0 are metals.", "By our own fit to the orders' energies, the couplings compete. So a non-collinear order, which this search leaves out, may be lower on the undistorted crystal, although this order's distortion can make up for that.", "In its magnetic order, a distortion shifts atoms by up to 0.05 Å, which is averaged out in the structure that is given. Before that averaging, V5 has 6 S at 2.37 to 2.53 Å; V3 has 6 S at 2.37 to 2.54 Å; half of V9 has 6 S at 2.35 to 2.57 Å and half has 6 S at 2.37 to 2.58 Å.", "Without a U, the gap in r²SCAN of a compound with moments on an open d shell can be several times too narrow."]}}